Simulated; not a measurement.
{"material": "P6₃mc InN(11-20) on Pm-3m BaZrO₃(100)", "family": "junctions of semiconductors and insulators", "design": {"substrate": "BaZrO3", "film": "InN", "fit": 1}, "method": "One abrupt interface between two stoichiometric slabs in vacuum, at 0 K, with the film strained to the substrate. Indices are on the axes of each space group's standard setting. Each crystal was relaxed beforehand in r²SCAN+rVV10 in VASP. The learned potential PET-MAD ranked its faces and endings, and with D3 chose the arrangement, and but for magnetic metals and some other magnets set the film's thinning and inner displacements and each slab's far face, which DFT holds as they are. r²SCAN+rVV10 in our DFT code (PAW, 480 eV, dipole correction) relaxed up to 6 Å on each side of the interface, and the same atoms of each slab alone, for up to three pairs of endings. The values are those of the pair with the highest work of separation less the cost of its two cuts, which is the potential's less what the bare slabs gain in DFT. Band edges are those of the unstrained bulk crystals in HSE06, plus any spin–orbit shift from r²SCAN in VASP, lined up by the atoms' potentials in each slab's middle, and followed to the interface along any field there.", "check_against_measurements": {"summary": "The valence offsets were compared with published measurements on 103 pairs, whatever face was measured, and the conduction offsets on 40, many of them derived from measured gaps. They were 0.91 and 0.93 eV off (root mean square). Half of the valence offsets were within 0.38 eV, but 19 missed by over 1 eV, and the worst by 3.9 eV. Sorted afterwards, those with a face that is said to be made neutral by a partly filled plane, or with a warning of a field, did no better than predicting no change, and those with a gap of over 6 eV were about 1.2 eV off. The work and the dipole are unchecked. About a fifth of the library was added after this comparison: most of its magnets, ordered alloys and semimetals, every crystal of over 24 atoms, and those with Pr, Nd or a noble gas.", "properties": {"valence offset": {"bar": "missed, with a mean error in a change of 0.92 eV, against a bar of 0.35 and 1.76 for predicting no change", "least_change_taken_as_resolved": "0.95 eV"}, "conduction offset": {"bar": "missed, with a mean error in a change of 0.70 eV, against a bar of 0.35 and 1.42 for predicting no change", "least_change_taken_as_resolved": "0.95 eV"}}}, "warnings": ["Nothing tests how far the two crystals would react in time, or whether this interface could be grown. Other faces, endings or oxygen contents can give very different values."], "caution": "Some of these results are doubtful; see the notes after them.", "substrate": {"formula": "BaZrO3", "space_group": "Pm-3m", "lattice_lengths_A": [4.195, 4.195, 4.195], "face": "(100)", "cells_in_the_ending": 1, "outer_planes_before_relaxing": "ZrO₂, BaO at 2.1 Å", "on_the_relaxed_bare_face": "each element's outermost atom lies at a depth of 0.0 Å for O, 0.0 Å for Zr and 1.9 Å for Ba", "hse06_gap_eV": 4.68, "r2scan_rvv10_gap_without_spin_orbit_coupling_eV": 3.74, "spin_orbit_coupling_included": true, "bare_ionisation_energy_eV": 6.45, "bare_electron_affinity_eV": 1.77}, "film": {"formula": "InN", "space_group": "P6_3mc", "lattice_lengths_A": [3.54, 3.54, 5.723], "face": "(11-20)", "cells_in_the_ending": 1, "outer_planes_before_relaxing": "In₂N₂, In₂N₂ at 1.8 Å", "on_the_relaxed_bare_face": "each element's outermost atom lies at a depth of 0.0 Å for N and 0.2 Å for In", "note": "The lattice lengths are the unstrained crystal's, and the bare levels the strained film's.", "hse06_gap_eV": 0.68, "r2scan_rvv10_gap_without_spin_orbit_coupling_eV": 0.04, "spin_orbit_coupling_included": true, "bare_ionisation_energy_eV": 5.96, "bare_electron_affinity_eV": 5.28}, "fit": "1 cell of InN(11-20) on 2 of BaZrO₃(100), with [1-100] along [011], in 35.2 Å² and 102 atoms; the film is strained by +3.6% and −3.3% in the plane and +0.3% along its normal", "values": {"valence_offset_eV": 1.49, "conduction_offset_eV": -2.5, "work_of_separation_J_per_m2": 2.29, "shortest_distance_across_A": 2.14, "interface_dipole_eV": 1.01, "alignment": "straddling (type I), with the lower conduction edge in InN and the higher valence edge in InN"}, "standard_errors": {}, "definitions": {"valence_offset_eV": "The film's valence edge less the substrate's.", "conduction_offset_eV": "The film's conduction edge less the substrate's.", "work_of_separation_J_per_m2": "The energy to part the interface into two relaxed slabs, with the film still strained.", "shortest_distance_across_A": "The shortest distance between an atom of the substrate and one of the film.", "interface_dipole_eV": "How far joining raises the film's levels against the substrate's, from where a common vacuum level puts them."}, "search": ["the learned potential PET-MAD, with D3's dispersion, relaxed 32 placings of 2 pairs of endings, and has a work of separation of 2.17 J/m² for this one", "BaZrO₃ ends, before relaxing and in one cell of its face, in ZrO₂, BaO at 2.1 Å", "InN ends, before relaxing and in one cell of its face, in In₂N₂, In₂N₂ at 1.8 Å"], "other_endings": ["in the same DFT with BaZrO₃ ending in BaO, ZrO₂ at 2.1 Å, which ranks 0.49 J/m² behind: valence offset +1.90 eV, conduction offset −2.10 eV, dipole +3.08 eV and work of separation 1.80 J/m², with a bare ionisation energy of 4.78 eV for BaZrO₃ and In–O nearest across (its joined cell's furthest atom, of Ba, moved 0.20 Å)"], "bonding": "shortest distance across 2.14 Å (N–Zr, the film's atom first); contacts within 1.17 times their covalent radii and 0.7 Å of both atoms' shortest: N–Zr 5.7 per nm² at 2.14 Å, In–O 5.7 per nm² at 2.27 Å", "structure": {"cell_A": [[4.195, 4.195, 0.0], [-4.195, 4.195, 0.0], [0.0, 0.0, 56.0]], "symbols": "Ba O Zr O O Ba O Zr O O Ba O Zr O O Ba O Zr O O Ba O Zr O O Ba O Zr O O Ba O Zr O O Ba O Zr O O Ba O Zr O O Ba O Zr O O In In N N In In N N In In N N In In N N In In N N In In N N In In N N In In N N In In N N In In N N In In N N In In N N In In N N", "substrate_atoms": 50, "positions_from_the_learned_potential_A": [[-4.19, 4.2, 7.1], [2.09, 2.09, 6.95], [-2.1, 6.29, 8.99], [-0.0, 2.09, 9.01], [-2.1, 4.19, 9.01], [0.0, 8.39, 11.16], [-2.1, 6.29, 11.14], [2.1, 2.1, 13.23], [0.0, 2.1, 13.23], [-2.1, 4.19, 13.23], [0.0, 0.0, 15.33], [2.1, 2.1, 15.33], [2.1, 2.1, 17.42], [0.0, 2.1, 17.42], [-2.1, 4.19, 17.42], [0.0, 0.0, 19.52], [2.1, 2.1, 19.52], [2.07, 2.09, 21.62], [0.0, 2.12, 21.52], [-2.12, 4.19, 21.52], [4.12, 4.22, 23.68], [-2.22, 6.08, 23.72], [2.03, 2.12, 25.82], [0.05, 1.51, 26.1], [-1.51, 4.15, 26.1], [0.01, 4.2, 7.1], [2.09, 6.29, 6.95], [-2.1, 2.1, 8.99], [-0.0, 6.29, 9.01], [2.1, 4.19, 9.01], [0.0, 4.19, 11.16], [2.1, 6.29, 11.14], [2.1, 6.29, 13.23], [0.0, 6.29, 13.23], [2.1, 4.19, 13.23], [0.0, 4.19, 15.33], [2.1, 6.29, 15.33], [2.1, 6.29, 17.42], [0.0, 6.29, 17.42], [2.1, 4.19, 17.42], [0.0, 4.19, 19.52], [2.1, 6.29, 19.52], [-2.09, 2.13, 21.62], [0.0, 6.27, 21.68], [2.12, 4.19, 21.68], [-0.02, 4.27, 23.68], [-1.88, 2.22, 23.72], [-2.12, 2.17, 25.82], [0.07, 6.48, 25.53], [1.91, 4.12, 25.53], [3.15, 4.26, 48.81], [-0.06, 5.24, 48.81], [1.9, 5.88, 49.05], [-1.68, 6.49, 49.05], [1.29, 2.17, 47.3], [-2.17, 2.91, 47.29], [-0.21, 3.76, 47.26], [-3.76, 4.41, 47.26], [3.4, 4.29, 45.46], [-0.1, 4.99, 45.46], [1.87, 5.87, 45.5], [-1.67, 6.52, 45.5], [1.31, 2.2, 43.71], [-2.2, 2.88, 43.71], [-0.23, 3.75, 43.71], [-3.75, 4.42, 43.71], [3.41, 4.3, 41.94], [-0.1, 4.98, 41.94], [1.87, 5.85, 41.94], [-1.65, 6.52, 41.94], [1.31, 2.2, 40.16], [-2.2, 2.88, 40.16], [-0.23, 3.75, 40.16], [-3.75, 4.42, 40.16], [3.41, 4.3, 38.39], [-0.1, 4.98, 38.39], [1.87, 5.85, 38.39], [-1.65, 6.52, 38.39], [1.31, 2.2, 36.61], [-2.2, 2.88, 36.61], [-0.23, 3.75, 36.61], [-3.75, 4.42, 36.61], [3.41, 4.3, 34.84], [-0.1, 4.98, 34.84], [1.87, 5.85, 34.84], [-1.65, 6.52, 34.84], [1.31, 2.2, 33.06], [-2.2, 2.88, 33.06], [-0.23, 3.75, 33.06], [-3.75, 4.42, 33.06], [3.42, 4.3, 31.29], [-0.11, 4.97, 31.29], [1.86, 5.84, 31.3], [-1.64, 6.53, 31.3], [1.33, 2.23, 29.54], [-2.23, 2.87, 29.54], [-0.26, 3.71, 29.51], [-3.71, 4.46, 29.51], [3.45, 4.36, 27.77], [-0.16, 4.94, 27.77], [1.81, 5.76, 27.86], [-1.57, 6.58, 27.86]], "relaxed_positions_A": [[-4.19, 4.2, 7.1], [2.09, 2.09, 6.95], [-2.1, 6.29, 8.99], [-0.0, 2.09, 9.01], [-2.1, 4.19, 9.01], [0.0, 8.39, 11.16], [-2.1, 6.29, 11.14], [2.1, 2.1, 13.23], [0.0, 2.1, 13.23], [-2.1, 4.19, 13.23], [0.0, 0.0, 15.33], [2.1, 2.1, 15.33], [2.1, 2.1, 17.42], [0.0, 2.1, 17.42], [-2.1, 4.19, 17.42], [0.0, 0.0, 19.52], [2.1, 2.1, 19.52], [2.07, 2.09, 21.62], [-0.0, 2.12, 21.52], [-2.12, 4.2, 21.52], [4.11, 4.21, 23.67], [-2.22, 6.08, 23.72], [2.03, 2.12, 25.82], [0.06, 1.49, 26.1], [-1.49, 4.14, 26.1], [0.01, 4.2, 7.1], [2.09, 6.29, 6.95], [-2.1, 2.1, 8.99], [-0.0, 6.29, 9.01], [2.1, 4.19, 9.01], [0.0, 4.19, 11.16], [2.1, 6.29, 11.14], [2.1, 6.29, 13.23], [0.0, 6.29, 13.23], [2.1, 4.19, 13.23], [0.0, 4.19, 15.33], [2.1, 6.29, 15.33], [2.1, 6.29, 17.42], [0.0, 6.29, 17.42], [2.1, 4.19, 17.42], [0.0, 4.19, 19.52], [2.1, 6.29, 19.52], [-2.09, 2.13, 21.62], [-0.0, 6.28, 21.68], [2.11, 4.2, 21.68], [-0.02, 4.28, 23.67], [-1.88, 2.22, 23.72], [-2.12, 2.17, 25.82], [0.07, 6.49, 25.54], [1.9, 4.13, 25.54], [3.15, 4.26, 48.81], [-0.06, 5.24, 48.81], [1.9, 5.88, 49.05], [-1.68, 6.49, 49.05], [1.29, 2.17, 47.29], [-2.17, 2.91, 47.29], [-0.21, 3.76, 47.26], [-3.76, 4.41, 47.26], [3.4, 4.29, 45.45], [-0.1, 4.99, 45.45], [1.87, 5.87, 45.49], [-1.67, 6.52, 45.49], [1.31, 2.2, 43.71], [-2.2, 2.88, 43.71], [-0.23, 3.75, 43.71], [-3.75, 4.42, 43.71], [3.41, 4.3, 41.93], [-0.1, 4.98, 41.93], [1.87, 5.85, 41.93], [-1.65, 6.52, 41.93], [1.31, 2.2, 40.16], [-2.2, 2.88, 40.16], [-0.23, 3.75, 40.16], [-3.75, 4.42, 40.16], [3.41, 4.3, 38.38], [-0.1, 4.98, 38.38], [1.87, 5.85, 38.38], [-1.65, 6.52, 38.38], [1.31, 2.2, 36.61], [-2.2, 2.88, 36.61], [-0.23, 3.75, 36.61], [-3.75, 4.42, 36.61], [3.41, 4.3, 34.83], [-0.1, 4.98, 34.83], [1.87, 5.85, 34.83], [-1.65, 6.52, 34.83], [1.31, 2.2, 33.06], [-2.2, 2.88, 33.06], [-0.23, 3.75, 33.06], [-3.75, 4.42, 33.06], [3.42, 4.3, 31.28], [-0.11, 4.97, 31.28], [1.86, 5.83, 31.3], [-1.64, 6.53, 31.3], [1.34, 2.23, 29.53], [-2.23, 2.86, 29.53], [-0.25, 3.71, 29.51], [-3.71, 4.45, 29.51], [3.46, 4.34, 27.75], [-0.15, 4.93, 27.75], [1.82, 5.75, 27.86], [-1.56, 6.57, 27.86]], "largest_force_eV_per_A": 0.004}, "notes_on_the_results": {"warnings": ["r²SCAN all but closes InN's gap, so its edges are less sure."]}, "run_times": ["structure search with the learned potential PET-MAD and D3 (102 atoms): 276 s on 16 vCPUs (AMD EPYC).", "r²SCAN+rVV10 potentials and edges of a bulk crystal in our DFT code, 2 runs (4 to 5 atoms): 4 to 5 s each on 16 vCPUs (AMD EPYC).", "HSE06 band edges of a bulk crystal in our DFT code, 2 runs (4 to 5 atoms): 5 to 6 s each on 16 vCPUs (AMD EPYC).", "r²SCAN+rVV10 relaxation of a slab in our DFT code, 5 runs (50 to 102 atoms): 33 to 637 s each on 16 vCPUs (Intel Xeon).", "r²SCAN+rVV10 single point of a slab in our DFT code, 5 runs (50 to 102 atoms): 29 to 214 s each on 16 vCPUs (AMD EPYC, Intel Xeon)."]}